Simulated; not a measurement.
{"formula": "Nb12Ga3Si", "space_group": "Pmmm", "property": "Bader charges", "method": {"name": "r²SCAN, with Bader's analysis of the density", "program": "our DFT code", "known_error": "In our tests on over 100 crystals, our DFT code's and VASP's mean charges of an element differed by 0.01 e in the median, and by about 0.3 e at most, in perchlorates, where our DFT code's match a calculation with all the electrons."}, "notes": ["Sites are numbered by element in the order of the structure's list, and are given only where an element's atoms differ by 0.05 e or more.", "A Bader charge is not an oxidation state: in a salt it's usually smaller, and in an alloy it also counts how the atoms share the space.", "Our own script averages the atoms' charges, and gives any maximum of the density on a bond between two like atoms of a non-metal or metalloid to those atoms.", "Electrons between the atoms, as in an electride, count as an atom's unless the density has a maximum there."], "structure": {"cell": {"a": 5.144, "b": 5.142, "c": 10.304}, "sites": [["Nb", "2i", 0.2488, 0, 0], ["Nb", "2j", 0.2558, 0, 0.5], ["Nb", "2r", 0, 0.5, 0.124], ["Nb", "2r", 0, 0.5, 0.3778], ["Nb", "4v", 0.5, 0.2537, 0.2544], ["Ga", "1f", 0.5, 0.5, 0], ["Ga", "2q", 0, 0, 0.2502], ["Si", "1h", 0.5, 0.5, 0.5]], "relaxed_in": "r²SCAN", "starting_structure": "a guess, made by putting other elements into a known structure and scaling its cell"}, "values": {"mean_charges_e": {"Nb": 0.33, "Ga": -0.9, "Si": -1.2}, "charges_of_unlike_sites_e": {"Nb1": 0.28, "Nb2": 0.37, "Nb3": 0.31, "Nb4": 0.35, "Nb5": 0.32}, "mean_basin_volumes_Å3": {"Nb": 16.8, "Ga": 17.6, "Si": 18.5}}, "ground_state": {"method": "r²SCAN", "program": "our DFT code", "energy_above_hull_meV_per_atom": 63, "magnetic_order": "none"}, "run_times": {"this_property": ["Our DFT code, r²SCAN single point with Bader charges (16 atoms, 320 k-points): 21 s on 16 vCPUs (Intel Xeon)."]}}